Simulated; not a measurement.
{"formula": "GaSb3(PO4)6", "space_group": "R3", "property": "orbital make-up of the electronic states", "method": {"name": "r²SCAN, with Löwdin's projections of the states", "program": "our DFT code", "known_error": "In our tests on 61 crystals, our DFT code and VASP agreed within 0.05 eV on a centre and 1 point on a share nine times in ten, but another choice of orbitals often changes a share by 10 to 60% of itself, and typically moves a centre by 0.1 eV, or by 0.3 for an early metal's d and 0.7 for a metal's p."}, "notes": ["Our DFT code projects the states on free atoms' orbitals, made orthogonal by Löwdin's method, and our own script averages over energy, so counts and shares are approximate.", "A shell's centre is the mean energy of the middle 80% of its filled states, over all its element's atoms, and its marks are the means around their 10% and 90% points. Its count includes its share of the bonds, so a formally empty shell has one too.", "What a shell has below the lowest energy that is counted, as in the 2s bands of N, O and F, is left out, so its count can be short.", "Energies are from the valence-band top, and states are counted down to −12 eV, or −17 for Ga 4s and Sb 5s. A shell may have gaps between its marks, so its centre is a mean and needn't be a level. Weight in a distant band can pull a mark far out, and the centre too.", "The shares of the highest filled and the lowest empty state are means over any states that are degenerate with them. Those within 0.3 eV can differ, since a flatter band nearby can outweigh that state.", "The rest of the states lies in shells that aren't named, such as most elements' outer s, or in no orbital, as between the atoms.", "These states are calculated without spin–orbit coupling, which would split Sb 5p.", "The remaining notes are on the crystal's structure and ground state.", "The gap in r²SCAN is typically 20 to 30% too narrow, by our tests."], "structure": {"cell": {"a": 8.265, "c": 22.303}, "sites": [["Ga", "3a", 0, 0, 0.0005], ["Sb", "3a", 0, 0, 0.21], ["Sb", "3a", 0, 0, 0.5082], ["Sb", "3a", 0, 0, 0.7161], ["P", "9b", 0.0043, 0.7096, 0.6086], ["P", "9b", 0.0499, 0.3808, 0.7745], ["O", "9b", 0.007, 0.1975, 0.0504], ["O", "9b", 0.0347, 0.8322, 0.9491], ["O", "9b", 0.0833, 0.8608, 0.5587], ["O", "9b", 0.0885, 0.8651, 0.2596], ["O", "9b", 0.1468, 0.6846, 0.334], ["O", "9b", 0.1658, 0.467, 0.4371], ["O", "9b", 0.1926, 0.4424, 0.8269], ["O", "9b", 0.1952, 0.4452, 0.1244]], "relaxed_in": "r²SCAN", "starting_structure": "a guess, made by putting other elements into another crystal's structure, and relaxing or resizing it with learned potentials"}, "values": {"filled_shells": {"Ga 4s": {"electrons_per_atom": 0.5, "centre_eV": -7.59, "lower_mark_eV": -9.1, "upper_mark_eV": -4.8}, "Ga 4p": {"electrons_per_atom": 0.8, "centre_eV": -5.13, "lower_mark_eV": -7.3, "upper_mark_eV": -2.4}, "Sb 5s": {"electrons_per_atom": 0.7, "centre_eV": -10.26, "lower_mark_eV": -11.5, "upper_mark_eV": -5.0}, "Sb 5p": {"electrons_per_atom": 1.1, "centre_eV": -6.89, "lower_mark_eV": -9.0, "upper_mark_eV": -2.9}, "P 3p": {"electrons_per_atom": 1.1, "centre_eV": -5.3, "lower_mark_eV": -8.2, "upper_mark_eV": -2.3}, "O 2p": {"electrons_per_atom": 5.0, "centre_eV": -2.92, "lower_mark_eV": -7.4, "upper_mark_eV": -0.5}}, "shares_within_0.3_eV_of_the_valence_band_top_percent": {"O 2p": 97, "P 3p": 1, "the rest": 2}, "shares_within_0.3_eV_of_the_conduction_band_bottom_percent": {"Sb 5s": 43, "O 2p": 25, "P 3p": 3, "the rest": 27}, "shares_of_the_highest_filled_state_percent": {"O 2p": 98, "P 3p": 1, "the rest": 2}, "shares_of_the_lowest_empty_state_percent": {"Sb 5s": 43, "O 2p": 24, "P 3p": 3, "Ga 4s": 1, "the rest": 29}}, "ground_state": {"method": "r²SCAN", "program": "our DFT code", "energy_above_hull_meV_per_atom": 0, "magnetic_order": "none"}, "run_times": {"this_property": ["Our DFT code, r²SCAN single point with density of states (34 atoms, 4×4×4 k-mesh, 8×8×8 k-mesh for the density of states): 1.9 min on 16 vCPUs (AMD EPYC)."]}}